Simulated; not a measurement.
{"formula": "Ra2LuBiO6", "space_group": "Fm-3m", "property": "orbital make-up of the electronic states", "method": {"name": "r²SCAN, with Löwdin's projections of the states", "program": "our DFT code", "known_error": "In our tests on 61 crystals, our DFT code and VASP agreed within 0.05 eV on a centre and 1 point on a share nine times in ten, but another choice of orbitals often changes a share by 10 to 60% of itself, and typically moves a centre by 0.1 eV, or by 0.3 for an early metal's d and 0.7 for a metal's p."}, "notes": ["Our DFT code projects the states on free atoms' orbitals, made orthogonal by Löwdin's method, and our own script averages over energy, so counts and shares are approximate.", "A shell's centre is the mean energy of the middle 80% of its filled states, over all its element's atoms, and its marks are the means around their 10% and 90% points. Its count includes its share of the bonds, so a formally empty shell has one too.", "What a shell has below the lowest energy that is counted, as in the 2s bands of N, O and F, is left out, so its count can be short.", "Energies are from the valence-band top, and states are counted down to −12 eV, or −17 for Bi 6s. A shell may have gaps between its marks, so its centre is a mean and needn't be a level. Weight in a distant band can pull a mark far out, and the centre too.", "The shares of the highest filled and the lowest empty state are means over any states that are degenerate with them. Those within 0.3 eV can differ, since a flatter band nearby can outweigh that state.", "The rest of the states lies in shells that aren't named, such as most elements' outer s, or in no orbital, as between the atoms. Most metals' empty p shells aren't projected on, so their neighbours' counts and shares take in part of that weight.", "The empty d shell of Ra is projected on for the shares, and not for the counts.", "The d shells of Ra and Lu are wide enough to take in part of the neighbours' states, so their weight in the filled states can be too high.", "r²SCAN puts Lu's filled 4f levels too high, so their centre is too shallow, and their share of the highest filled states can be too high.", "These states are calculated without spin–orbit coupling, which would split Bi 6p and Lu 4f.", "The remaining notes are on the crystal's structure and ground state.", "Nearly all the compounds of Ra from which the hull is built are copies of like elements' compounds, so a missing competing phase is likelier than usual.", "The gap in r²SCAN is typically 20 to 30% too narrow, by our tests."], "structure": {"cell": {"a": 8.616}, "sites": [["Ra", "8c", 0.25, 0.25, 0.25], ["Lu", "4a", 0, 0, 0], ["Bi", "4b", 0.5, 0.5, 0.5], ["O", "24e", 0.2549, 0, 0]], "relaxed_in": "r²SCAN", "starting_structure": "a guess, made by putting other elements into another crystal's structure, with its cell estimated from like compounds, by learned potentials and a fit to DFT's volumes"}, "values": {"filled_shells": {"Lu 5d": {"electrons_per_atom": 1.4, "centre_eV": -2.35, "lower_mark_eV": -6.9, "upper_mark_eV": -1.2}, "Lu 4f": {"electrons_per_atom": 14.0, "centre_eV": -1.6, "lower_mark_eV": -1.9, "upper_mark_eV": -0.9}, "Bi 6s": {"electrons_per_atom": 1.0, "centre_eV": -8.41, "lower_mark_eV": -8.6, "upper_mark_eV": -8.3}, "Bi 6p": {"electrons_per_atom": 1.2, "centre_eV": -3.73, "lower_mark_eV": -4.8, "upper_mark_eV": -2.7}, "O 2p": {"electrons_per_atom": 5.1, "centre_eV": -1.47, "lower_mark_eV": -4.1, "upper_mark_eV": -0.3}}, "shares_within_0.3_eV_of_the_valence_band_top_percent": {"O 2p": 87, "Lu 4f": 9, "Ra 6d": 1, "the rest": 2}, "shares_within_0.3_eV_of_the_conduction_band_bottom_percent": {"O 2p": 44, "Bi 6s": 27, "the rest": 28}, "shares_of_the_highest_filled_state_percent": {"O 2p": 83, "Lu 4f": 14, "the rest": 3}, "shares_of_the_lowest_empty_state_percent": {"O 2p": 40, "Bi 6s": 28, "the rest": 32}}, "ground_state": {"method": "r²SCAN", "program": "our DFT code", "energy_above_hull_meV_per_atom": 0, "magnetic_order": "none"}, "run_times": {"this_property": ["Our DFT code, r²SCAN single point with density of states, 2 runs (10 atoms, 5×5×5 k-mesh, 11×11×11 k-mesh for the density of states): 5 to 12 s each on 16 vCPUs.", "Of these, the runs added for the analysis of the shells (methods run: r²SCAN) used 3.2 vCPU-minutes.", "Of these, the runs added for the analysis of the band edges (methods run: r²SCAN) used 80 vCPU-seconds.", "A calculation may also rest on runs that weren't added for it."]}}